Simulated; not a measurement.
{"material": "P2₁/c Pb₂O₃(10-2) on Cmc2₁ Mg₂PN₃(100)", "family": "junctions of semiconductors and insulators", "design": {"substrate": "Mg2PN3", "film": "Pb2O3", "fit": 1}, "method": "One abrupt interface between two stoichiometric slabs in vacuum, at 0 K, with the film strained to the substrate. Indices are on the axes of each space group's standard setting. Each crystal was relaxed beforehand in r²SCAN+rVV10 in VASP. The learned potential PET-MAD ranked its faces and endings, and with D3 chose the arrangement, and but for magnetic metals and some other magnets set the film's thinning and inner displacements and each slab's far face, which DFT holds as they are. r²SCAN+rVV10 in our DFT code (PAW, 480 eV, dipole correction) relaxed up to 6 Å on each side of the interface, and the same atoms of each slab alone, for up to three pairs of endings. The values are those of the pair with the highest work of separation less the cost of its two cuts, which is the potential's less what the bare slabs gain in DFT. Band edges are those of the unstrained bulk crystals in HSE06, plus any spin–orbit shift from r²SCAN in VASP, lined up by the atoms' potentials in each slab's middle, and followed to the interface along any field there.", "check_against_measurements": {"summary": "The valence offsets were compared with published measurements on 103 pairs, whatever face was measured, and the conduction offsets on 40, many of them derived from measured gaps. They were 0.91 and 0.93 eV off (root mean square). Half of the valence offsets were within 0.38 eV, but 19 missed by over 1 eV, and the worst by 3.9 eV. Sorted afterwards, those with a face that is said to be made neutral by a partly filled plane, or with a warning of a field, did no better than predicting no change, and those with a gap of over 6 eV were about 1.2 eV off. The work and the dipole are unchecked. About a fifth of the library was added after this comparison: most of its magnets, ordered alloys and semimetals, every crystal of over 24 atoms, and those with Pr, Nd or a noble gas.", "properties": {"valence offset": {"bar": "missed, with a mean error in a change of 0.92 eV, against a bar of 0.35 and 1.76 for predicting no change", "least_change_taken_as_resolved": "0.95 eV"}, "conduction offset": {"bar": "missed, with a mean error in a change of 0.70 eV, against a bar of 0.35 and 1.42 for predicting no change", "least_change_taken_as_resolved": "0.95 eV"}}}, "warnings": ["Nothing tests how far the two crystals would react in time, or whether this interface could be grown. Other faces, endings or oxygen contents can give very different values."], "substrate": {"formula": "Mg2PN3", "space_group": "Cmc2_1", "lattice_lengths_A": [9.699, 5.637, 4.687], "face": "(100)", "cells_in_the_ending": 1, "outer_planes_before_relaxing": "Mg₂N₂, P₂N₂ at 1.6 Å, Mg₂N₂ at 3.1 Å", "on_the_relaxed_bare_face": "each element's outermost atom lies at a depth of 0.0 Å for Mg, 0.1 Å for N and 1.5 Å for P", "hse06_gap_eV": 5.15, "r2scan_rvv10_gap_without_spin_orbit_coupling_eV": 4.32, "spin_orbit_coupling_included": false, "bare_ionisation_energy_eV": 4.44, "bare_electron_affinity_eV": -0.71}, "film": {"formula": "Pb2O3", "space_group": "P2_1/c", "lattice_lengths_A": [7.562, 5.659, 7.824], "face": "(10-2)", "cells_in_the_ending": 1, "outer_planes_before_relaxing": "Pb₂O₂, Pb₂O₄ at 0.8 Å, Pb₂O₄ at 1.9 Å, Pb₂O₂ at 2.6 Å", "on_the_relaxed_bare_face": "each element's outermost atom lies at a depth of 0.0 Å for O and 0.0 Å for Pb", "note": "The lattice lengths are the unstrained crystal's, and the bare levels the strained film's.", "hse06_gap_eV": 1.99, "r2scan_rvv10_gap_without_spin_orbit_coupling_eV": 1.41, "spin_orbit_coupling_included": true, "bare_ionisation_energy_eV": 6.12, "bare_electron_affinity_eV": 4.13}, "fit": "1 cell of Pb₂O₃(10-2) on 3 of Mg₂PN₃(100), with [010] along [010], in 79.3 Å² and 264 atoms; the film is strained by +0.1% and −0.4% in the plane and +0.4% along its normal", "values": {"valence_offset_eV": -0.87, "conduction_offset_eV": -4.03, "work_of_separation_J_per_m2": 1.34, "shortest_distance_across_A": 1.95, "interface_dipole_eV": 0.81, "alignment": "staggered (type II), with the lower conduction edge in Pb₂O₃ and the higher valence edge in Mg₂PN₃"}, "standard_errors": {}, "definitions": {"valence_offset_eV": "The film's valence edge less the substrate's.", "conduction_offset_eV": "The film's conduction edge less the substrate's.", "work_of_separation_J_per_m2": "The energy to part the interface into two relaxed slabs, with the film still strained.", "shortest_distance_across_A": "The shortest distance between an atom of the substrate and one of the film.", "interface_dipole_eV": "How far joining raises the film's levels against the substrate's, from where a common vacuum level puts them."}, "search": ["the learned potential PET-MAD, with D3's dispersion, relaxed 32 placings, and has a work of separation of 1.49 J/m² for this one", "Mg₂PN₃ ends, before relaxing and in one cell of its face, in Mg₂N₂, P₂N₂ at 1.6 Å, Mg₂N₂ at 3.1 Å", "Pb₂O₃ ends, before relaxing and in one cell of its face, in Pb₂O₂, Pb₂O₄ at 0.8 Å, Pb₂O₄ at 1.9 Å, Pb₂O₂ at 2.6 Å"], "other_endings": [], "bonding": "shortest distance across 1.95 Å (O–Mg, the film's atom first); contacts within 1.17 times their covalent radii and 0.7 Å of both atoms' shortest: O–Mg 7.6 per nm² at 1.95–2.16 Å, Pb–N 2.5 per nm² at 2.30 Å", "structure": {"cell_A": [[0.0, 5.637, 0.0], [-14.06, 0.0, 0.0], [0.0, 0.0, 56.0]], "symbols": "Mg Mg N N P P N N N N Mg Mg Mg Mg N N P P N N N N Mg Mg Mg Mg N N P P N N N N Mg Mg Mg Mg N N P P N N N N Mg Mg Mg Mg N N P P N N N N Mg Mg Mg Mg N N P P N N N N Mg Mg Mg Mg N N P P N N N N Mg Mg Mg Mg N N P P N N N N Mg Mg Mg Mg N N P P N N N N Mg Mg Mg Mg N N P P N N N N Mg Mg Mg Mg N N P P N N N N Mg Mg Mg Mg N N P P N N N N Mg Mg O O Pb Pb O O Pb Pb O O O O Pb Pb O O Pb Pb O O O O Pb Pb O O Pb Pb O O O O Pb Pb O O Pb Pb O O O O Pb Pb O O Pb Pb O O O O Pb Pb O O Pb Pb O O O O Pb Pb O O Pb Pb O O O O Pb Pb O O Pb Pb O O O O Pb Pb O O Pb Pb O O O O Pb Pb O O Pb Pb O O O O Pb Pb O O Pb Pb O O O O Pb Pb O O Pb Pb O O", "substrate_atoms": 144, "positions_from_the_learned_potential_A": [[-6.99, 1.9, 7.31], [-4.65, 3.74, 7.31], [-4.9, 1.73, 7.42], [-7.24, 3.91, 7.42], [-6.93, 4.71, 8.79], [-9.27, 0.93, 8.78], [-5.26, 5.02, 8.81], [-7.6, 0.61, 8.81], [-7.26, 3.92, 10.17], [-4.92, 1.71, 10.17], [-4.7, 3.76, 10.4], [-7.04, 1.88, 10.4], [-7.04, 4.7, 12.08], [-4.69, 0.94, 12.08], [-4.92, 4.53, 12.3], [-7.27, 1.11, 12.3], [-6.93, 1.91, 13.66], [-9.27, 3.73, 13.66], [-5.27, 2.2, 13.66], [-7.61, 3.44, 13.66], [-7.27, 1.11, 15.02], [-4.92, 4.53, 15.02], [-4.69, 0.94, 15.25], [-7.04, 4.7, 15.25], [-7.04, 1.88, 16.93], [-4.69, 3.75, 16.93], [-4.92, 1.71, 17.15], [-7.27, 3.93, 17.15], [-6.93, 4.72, 18.51], [-9.27, 0.91, 18.51], [-5.27, 5.02, 18.51], [-7.61, 0.62, 18.51], [-7.27, 3.93, 19.87], [-4.92, 1.71, 19.87], [-4.71, 3.75, 20.11], [-7.04, 1.88, 20.11], [-7.07, 4.7, 21.84], [-4.66, 0.9, 21.77], [-4.93, 4.51, 21.99], [-7.31, 1.12, 21.96], [-6.91, 1.85, 23.36], [-9.29, 3.78, 23.4], [-5.25, 2.13, 23.29], [-7.64, 3.4, 23.43], [-7.12, 0.98, 24.68], [-5.07, 4.39, 24.7], [-4.86, 0.76, 25.03], [-7.17, 4.59, 25.1], [-2.31, 1.9, 7.31], [-14.02, 3.74, 7.31], [-0.22, 1.73, 7.42], [-2.56, 3.91, 7.42], [-2.24, 4.71, 8.79], [-4.58, 0.93, 8.78], [-0.57, 5.02, 8.81], [-2.92, 0.61, 8.81], [-2.58, 3.92, 10.17], [-0.23, 1.71, 10.17], [-0.01, 3.76, 10.4], [-2.35, 1.88, 10.4], [-2.35, 4.7, 12.08], [-0.01, 0.94, 12.08], [-0.24, 4.53, 12.3], [-2.58, 1.11, 12.3], [-2.24, 1.91, 13.66], [-4.59, 3.73, 13.66], [-0.58, 2.2, 13.66], [-2.92, 3.44, 13.66], [-2.58, 1.11, 15.02], [-0.24, 4.53, 15.02], [-0.01, 0.94, 15.25], [-2.35, 4.7, 15.25], [-2.35, 1.88, 16.93], [-0.01, 3.75, 16.93], [-0.24, 1.71, 17.15], [-2.58, 3.93, 17.15], [-2.24, 4.72, 18.51], [-4.59, 0.91, 18.51], [-0.58, 5.02, 18.51], [-2.92, 0.62, 18.51], [-2.58, 3.93, 19.87], [-0.24, 1.71, 19.87], [-0.01, 3.76, 20.11], [-2.34, 1.88, 20.12], [-2.37, 4.67, 21.79], [-0.04, 0.94, 21.85], [-0.28, 4.52, 21.96], [-2.55, 1.09, 21.99], [-2.26, 1.86, 23.41], [-4.63, 3.66, 23.35], [-0.61, 2.24, 23.44], [-2.96, 3.4, 23.37], [-2.65, 0.97, 24.71], [-0.09, 4.66, 24.68], [-0.14, 1.05, 25.1], [-2.13, 4.57, 24.84], [-11.68, 1.9, 7.31], [-9.34, 3.74, 7.31], [-9.59, 1.73, 7.42], [-11.93, 3.91, 7.42], [-11.61, 4.71, 8.79], [-13.96, 0.93, 8.78], [-9.95, 5.02, 8.81], [-12.29, 0.61, 8.81], [-11.95, 3.92, 10.17], [-9.6, 1.71, 10.17], [-9.38, 3.76, 10.4], [-11.73, 1.88, 10.4], [-11.72, 4.7, 12.08], [-9.38, 0.94, 12.08], [-9.61, 4.53, 12.3], [-11.95, 1.11, 12.3], [-11.62, 1.91, 13.66], [-13.96, 3.73, 13.66], [-9.95, 2.2, 13.66], [-12.3, 3.44, 13.66], [-11.95, 1.11, 15.02], [-9.61, 4.53, 15.02], [-9.38, 0.94, 15.25], [-11.72, 4.7, 15.25], [-11.72, 1.88, 16.93], [-9.38, 3.75, 16.93], [-9.61, 1.71, 17.15], [-11.95, 3.93, 17.15], [-11.62, 4.72, 18.51], [-13.96, 0.91, 18.51], [-9.95, 5.02, 18.51], [-12.3, 0.62, 18.51], [-11.95, 3.93, 19.87], [-9.61, 1.71, 19.87], [-9.37, 3.76, 20.11], [-11.74, 1.88, 20.11], [-11.69, 4.74, 21.77], [-9.4, 0.96, 21.79], [-9.58, 4.55, 21.99], [-11.96, 1.13, 21.99], [-11.66, 1.98, 23.35], [-13.94, 3.79, 23.36], [-9.99, 2.24, 23.37], [-12.28, 3.51, 23.29], [-12.1, 1.26, 24.7], [-9.68, 4.67, 24.71], [-9.16, 1.07, 24.84], [-11.89, 4.88, 25.02], [-13.04, 0.85, 48.68], [-6.03, 4.78, 48.69], [-10.41, 5.58, 48.67], [-3.37, 0.07, 48.67], [-10.46, 2.1, 48.04], [-3.43, 3.55, 48.04], [-5.46, 2.97, 47.8], [-12.49, 2.67, 47.8], [-0.35, 3.64, 47.78], [-7.38, 2.01, 47.78], [-11.79, 4.58, 47.06], [-4.76, 1.07, 47.07], [-6.84, 0.12, 46.92], [-13.87, 5.53, 46.92], [-1.81, 0.61, 47.01], [-8.85, 5.04, 47.0], [-2.03, 2.79, 46.32], [-9.06, 2.85, 46.31], [-12.94, 1.67, 45.95], [-5.91, 3.97, 45.95], [-6.98, 1.03, 44.9], [-14.02, 4.61, 44.9], [-3.83, 5.58, 44.7], [-10.86, 0.06, 44.69], [-4.06, 2.13, 44.09], [-11.1, 3.51, 44.09], [-13.08, 2.8, 44.06], [-6.04, 2.84, 44.06], [-8.03, 3.74, 43.84], [-1.01, 1.9, 43.85], [-5.42, 4.74, 43.15], [-12.47, 0.91, 43.14], [-0.4, 0.03, 42.94], [-7.42, 5.62, 42.94], [-9.41, 0.68, 42.87], [-2.4, 4.96, 42.87], [-9.63, 2.87, 42.26], [-2.6, 2.77, 42.25], [-6.44, 1.79, 42.16], [-13.49, 3.85, 42.16], [-0.52, 1.03, 40.96], [-7.53, 4.61, 40.96], [-11.39, 5.59, 40.87], [-4.35, 0.07, 40.86], [-11.6, 2.14, 40.25], [-4.56, 3.5, 40.25], [-6.56, 2.8, 40.18], [-13.59, 2.85, 40.18], [-1.53, 3.72, 39.97], [-8.55, 1.91, 39.98], [-12.98, 4.74, 39.26], [-5.97, 0.91, 39.25], [-7.96, 0.03, 39.05], [-0.92, 5.62, 39.04], [-2.91, 0.68, 38.98], [-9.96, 4.96, 38.98], [-3.13, 2.87, 38.36], [-10.16, 2.77, 38.36], [-14.0, 1.79, 38.26], [-6.99, 3.85, 38.27], [-8.08, 1.03, 37.07], [-1.03, 4.61, 37.07], [-4.89, 5.59, 36.97], [-11.91, 0.07, 36.97], [-5.11, 2.14, 36.36], [-12.12, 3.5, 36.36], [-0.06, 2.8, 36.29], [-7.09, 2.85, 36.29], [-9.09, 3.72, 36.08], [-2.05, 1.91, 36.09], [-6.48, 4.74, 35.36], [-13.53, 0.91, 35.36], [-1.46, 0.03, 35.15], [-8.49, 5.62, 35.15], [-10.47, 0.68, 35.08], [-3.46, 4.96, 35.09], [-10.69, 2.87, 34.47], [-3.66, 2.77, 34.47], [-7.5, 1.79, 34.37], [-0.49, 3.85, 34.37], [-1.58, 1.03, 33.18], [-8.59, 4.61, 33.18], [-12.45, 5.59, 33.08], [-5.42, 0.07, 33.08], [-12.67, 2.14, 32.47], [-5.62, 3.5, 32.47], [-7.62, 2.8, 32.4], [-0.59, 2.85, 32.4], [-2.59, 3.72, 32.19], [-9.61, 1.91, 32.2], [-14.05, 4.79, 31.46], [-7.02, 0.86, 31.46], [-9.05, 5.61, 31.28], [-2.02, 0.04, 31.28], [-4.07, 0.66, 31.07], [-11.1, 4.98, 31.08], [-4.24, 2.91, 30.63], [-11.26, 2.74, 30.63], [-0.99, 1.84, 30.49], [-8.02, 3.8, 30.49], [-8.84, 0.65, 29.21], [-1.81, 5.0, 29.2], [-6.02, 0.03, 29.4], [-13.06, 5.61, 29.4], [-6.19, 2.15, 28.77], [-13.22, 3.49, 28.79], [-1.12, 3.03, 28.5], [-8.15, 2.62, 28.5], [-10.04, 3.5, 28.54], [-3.01, 2.14, 28.54], [-7.6, 4.29, 27.07], [-0.56, 1.36, 27.07], [-2.52, 0.45, 27.39], [-9.55, 5.2, 27.39], [-11.63, 5.44, 27.03], [-4.6, 0.2, 27.04], [-11.71, 2.13, 26.86], [-4.67, 3.51, 26.86], [-9.35, 1.58, 26.7], [-2.32, 4.07, 26.7]], "relaxed_positions_A": [[-6.99, 1.9, 7.31], [-4.65, 3.74, 7.31], [-4.9, 1.73, 7.42], [-7.24, 3.91, 7.42], [-6.93, 4.71, 8.79], [-9.27, 0.93, 8.78], [-5.26, 5.02, 8.81], [-7.6, 0.61, 8.81], [-7.26, 3.92, 10.17], [-4.92, 1.71, 10.17], [-4.7, 3.76, 10.4], [-7.04, 1.88, 10.4], [-7.04, 4.7, 12.08], [-4.69, 0.94, 12.08], [-4.92, 4.53, 12.3], [-7.27, 1.11, 12.3], [-6.93, 1.91, 13.66], [-9.27, 3.73, 13.66], [-5.27, 2.2, 13.66], [-7.61, 3.44, 13.66], [-7.27, 1.11, 15.02], [-4.92, 4.53, 15.02], [-4.69, 0.94, 15.25], [-7.04, 4.7, 15.25], [-7.04, 1.88, 16.93], [-4.69, 3.75, 16.93], [-4.92, 1.71, 17.15], [-7.27, 3.93, 17.15], [-6.93, 4.72, 18.51], [-9.27, 0.91, 18.51], [-5.27, 5.02, 18.51], [-7.61, 0.62, 18.51], [-7.27, 3.93, 19.87], [-4.92, 1.71, 19.87], [-4.71, 3.75, 20.09], [-7.04, 1.88, 20.09], [-7.08, 4.7, 21.83], [-4.67, 0.9, 21.76], [-4.93, 4.5, 22.01], [-7.3, 1.13, 21.97], [-6.9, 1.85, 23.36], [-9.28, 3.76, 23.42], [-5.24, 2.13, 23.31], [-7.63, 3.4, 23.47], [-7.1, 0.97, 24.68], [-5.04, 4.38, 24.72], [-4.87, 0.75, 25.02], [-7.12, 4.59, 25.1], [-2.31, 1.9, 7.31], [-14.02, 3.74, 7.31], [-0.22, 1.73, 7.42], [-2.56, 3.91, 7.42], [-2.24, 4.71, 8.79], [-4.58, 0.93, 8.78], [-0.57, 5.02, 8.81], [-2.92, 0.61, 8.81], [-2.58, 3.92, 10.17], [-0.23, 1.71, 10.17], [-0.01, 3.76, 10.4], [-2.35, 1.88, 10.4], [-2.35, 4.7, 12.08], [-0.01, 0.94, 12.08], [-0.24, 4.53, 12.3], [-2.58, 1.11, 12.3], [-2.24, 1.91, 13.66], [-4.59, 3.73, 13.66], [-0.58, 2.2, 13.66], [-2.92, 3.44, 13.66], [-2.58, 1.11, 15.02], [-0.24, 4.53, 15.02], [-0.01, 0.94, 15.25], [-2.35, 4.7, 15.25], [-2.35, 1.88, 16.93], [-0.01, 3.75, 16.93], [-0.24, 1.71, 17.15], [-2.58, 3.93, 17.15], [-2.24, 4.72, 18.51], [-4.59, 0.91, 18.51], [-0.58, 5.02, 18.51], [-2.92, 0.62, 18.51], [-2.58, 3.93, 19.87], [-0.24, 1.71, 19.87], [-0.01, 3.76, 20.09], [-2.35, 1.88, 20.1], [-2.36, 4.66, 21.77], [-0.05, 0.94, 21.83], [-0.27, 4.51, 21.97], [-2.54, 1.08, 22.04], [-2.25, 1.87, 23.42], [-4.61, 3.66, 23.35], [-0.6, 2.24, 23.47], [-2.95, 3.4, 23.38], [-2.66, 0.98, 24.76], [-0.07, 4.67, 24.68], [-0.09, 1.05, 25.1], [-2.1, 4.58, 24.81], [-11.68, 1.9, 7.31], [-9.34, 3.74, 7.31], [-9.59, 1.73, 7.42], [-11.93, 3.91, 7.42], [-11.61, 4.71, 8.79], [-13.96, 0.93, 8.78], [-9.95, 5.02, 8.81], [-12.29, 0.61, 8.81], [-11.95, 3.92, 10.17], [-9.6, 1.71, 10.17], [-9.38, 3.76, 10.4], [-11.73, 1.88, 10.4], [-11.72, 4.7, 12.08], [-9.38, 0.94, 12.08], [-9.61, 4.53, 12.3], [-11.95, 1.11, 12.3], [-11.62, 1.91, 13.66], [-13.96, 3.73, 13.66], [-9.95, 2.2, 13.66], [-12.3, 3.44, 13.66], [-11.95, 1.11, 15.02], [-9.61, 4.53, 15.02], [-9.38, 0.94, 15.25], [-11.72, 4.7, 15.25], [-11.72, 1.88, 16.93], [-9.38, 3.75, 16.93], [-9.61, 1.71, 17.15], [-11.95, 3.93, 17.15], [-11.62, 4.72, 18.51], [-13.96, 0.91, 18.51], [-9.95, 5.02, 18.51], [-12.3, 0.62, 18.51], [-11.95, 3.93, 19.87], [-9.61, 1.71, 19.87], [-9.37, 3.76, 20.1], [-11.74, 1.89, 20.09], [-11.7, 4.74, 21.76], [-9.39, 0.98, 21.77], [-9.57, 4.56, 22.04], [-11.96, 1.13, 22.01], [-11.64, 1.98, 23.35], [-13.92, 3.79, 23.36], [-9.98, 2.24, 23.38], [-12.27, 3.51, 23.31], [-12.07, 1.26, 24.72], [-9.69, 4.66, 24.75], [-9.13, 1.06, 24.81], [-11.9, 4.89, 25.01], [-13.05, 0.85, 48.62], [-6.05, 4.78, 48.63], [-10.43, 5.58, 48.6], [-3.39, 0.06, 48.61], [-10.48, 2.1, 47.98], [-3.45, 3.54, 47.98], [-5.47, 2.97, 47.74], [-12.5, 2.67, 47.74], [-0.36, 3.63, 47.72], [-7.4, 2.01, 47.72], [-11.8, 4.57, 47.0], [-4.77, 1.07, 47.01], [-6.86, 0.11, 46.86], [-13.88, 5.53, 46.86], [-1.83, 0.61, 46.95], [-8.87, 5.04, 46.94], [-2.04, 2.79, 46.26], [-9.07, 2.85, 46.25], [-12.96, 1.67, 45.89], [-5.93, 3.97, 45.89], [-6.99, 1.03, 44.84], [-14.03, 4.61, 44.84], [-3.85, 5.58, 44.64], [-10.88, 0.06, 44.63], [-4.07, 2.13, 44.03], [-11.11, 3.51, 44.03], [-13.1, 2.8, 44.0], [-6.06, 2.84, 44.0], [-8.05, 3.73, 43.78], [-1.03, 1.9, 43.79], [-5.44, 4.74, 43.09], [-12.48, 0.91, 43.08], [-0.42, 0.03, 42.88], [-7.44, 5.61, 42.88], [-9.43, 0.68, 42.81], [-2.41, 4.95, 42.81], [-9.65, 2.87, 42.2], [-2.62, 2.77, 42.19], [-6.45, 1.79, 42.09], [-13.51, 3.85, 42.1], [-0.54, 1.03, 40.9], [-7.54, 4.61, 40.9], [-11.4, 5.59, 40.8], [-4.37, 0.06, 40.8], [-11.62, 2.14, 40.19], [-4.57, 3.5, 40.19], [-6.57, 2.8, 40.12], [-13.61, 2.85, 40.12], [-1.55, 3.72, 39.91], [-8.57, 1.91, 39.92], [-13.0, 4.74, 39.2], [-5.98, 0.91, 39.19], [-7.98, 0.03, 38.99], [-0.94, 5.61, 38.98], [-2.93, 0.68, 38.92], [-9.97, 4.95, 38.92], [-3.15, 2.87, 38.3], [-10.18, 2.77, 38.3], [-14.01, 1.79, 38.2], [-7.01, 3.85, 38.2], [-8.1, 1.03, 37.01], [-1.04, 4.61, 37.01], [-4.9, 5.59, 36.91], [-11.93, 0.06, 36.91], [-5.12, 2.14, 36.3], [-12.14, 3.5, 36.3], [-0.07, 2.8, 36.23], [-7.11, 2.85, 36.23], [-9.11, 3.72, 36.02], [-2.07, 1.91, 36.03], [-6.5, 4.74, 35.3], [-13.54, 0.91, 35.3], [-1.48, 0.03, 35.09], [-8.5, 5.61, 35.09], [-10.49, 0.68, 35.02], [-3.47, 4.95, 35.03], [-10.71, 2.87, 34.41], [-3.68, 2.77, 34.41], [-7.51, 1.79, 34.31], [-0.51, 3.85, 34.31], [-1.6, 1.03, 33.12], [-8.6, 4.61, 33.12], [-12.47, 5.59, 33.02], [-5.43, 0.06, 33.02], [-12.68, 2.14, 32.41], [-5.64, 3.5, 32.41], [-7.63, 2.8, 32.34], [-0.61, 2.85, 32.34], [-2.61, 3.72, 32.13], [-9.63, 1.91, 32.13], [-14.06, 4.79, 31.46], [-7.02, 0.85, 31.45], [-9.04, 5.61, 31.21], [-2.02, 0.03, 31.21], [-4.06, 0.67, 31.06], [-11.09, 4.97, 31.07], [-4.26, 2.88, 30.55], [-11.29, 2.76, 30.55], [-1.0, 1.86, 30.46], [-8.03, 3.79, 30.46], [-8.79, 0.61, 29.15], [-1.75, 5.04, 29.14], [-6.05, -0.02, 29.23], [-13.08, 5.67, 29.24], [-6.19, 2.12, 28.77], [-13.22, 3.52, 28.78], [-1.11, 3.04, 28.47], [-8.15, 2.6, 28.47], [-10.01, 3.52, 28.53], [-2.98, 2.12, 28.53], [-7.54, 4.29, 27.09], [-0.51, 1.35, 27.09], [-2.51, 0.48, 27.28], [-9.54, 5.16, 27.28], [-11.64, 5.47, 27.07], [-4.61, 0.17, 27.07], [-11.67, 2.15, 26.8], [-4.64, 3.49, 26.8], [-9.33, 1.58, 26.68], [-2.3, 4.06, 26.68]], "largest_force_eV_per_A": 0.023}, "run_times": ["structure search with the learned potential PET-MAD and D3 (264 atoms): 929 s on 16 vCPUs (AMD EPYC).", "r²SCAN+rVV10 potentials and edges of a bulk crystal in our DFT code, 2 runs (12 to 20 atoms): 14 to 25 s each on 16 vCPUs (Intel Xeon).", "HSE06 band edges of a bulk crystal in our DFT code (12 atoms): 14 s on 16 vCPUs (AMD EPYC).", "HSE06 band edges of a bulk crystal in our DFT code (20 atoms): 13 s on 60 vCPUs (AMD EPYC).", "r²SCAN+rVV10 relaxation of a slab in our DFT code, 3 runs (120 to 264 atoms): 101 to 1,287 s each on 16 vCPUs (AMD EPYC, Intel Xeon).", "r²SCAN+rVV10 single point of a slab in our DFT code, 3 runs (120 to 264 atoms): 79 to 558 s each on 16 vCPUs (AMD EPYC, Intel Xeon)."]}